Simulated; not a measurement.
{"formula": "GaCr3HfSe8", "space_group": "R3m", "property": "magnetic ground state among collinear orders", "method": {"name": "r²SCAN", "program": "dft", "known_error": "On insulators without a U in our tests, it told rightly whether a magnet has a net moment or is an antiferromagnet in 124 of 135, missed measured ordered moments by 0.4 μB on average, and gave an order to 9 of 22 that really have none. Its competing phases and elements may have used one too. Put on one zero, their energies agreed within 0.13 meV per atom in nine of ten, but about one magnetic run in fifty ended in another state."}, "notes": ["The moments are spins alone, and a site's is that within a sphere whose radius is about 0.4 of its atom's shortest bond.", "A label such as Se1 counts that element's sites, in the structure's order.", "The values with spin–orbit coupling rest on a further run, with no atom moved and the spins started along c. All the others leave it out.", "With spin–orbit coupling a gap in r²SCAN is usually too narrow, so it needn't be nearer the real one than the gap without."], "caution": "Some of these results are doubtful; see the notes after them.", "structure": {"cell": {"a": 7.465, "c": 18.258}, "sites": [["Ga", "3a", 0, 0, 0], ["Cr", "9b", 0.1586, 0.8414, 0.4594], ["Hf", "3a", 0, 0, 0.6058], ["Se", "3a", 0, 0, 0.3826], ["Se", "3a", 0, 0, 0.8662], ["Se", "9b", 0.1557, 0.8443, 0.7123], ["Se", "9b", 0.1647, 0.8353, 0.2012]], "relaxed_in": "r²SCAN", "starting_structure": "a guess, made by putting other elements into another crystal's structure, and relaxing or resizing it with learned potentials"}, "values": {"magnetic_order": "antiferromagnetic", "kind_of_order_is_decided_in_this_method": true, "net_moment_μB_per_formula_unit": 0.0, "site_moments_μB": {"Cr": [2.89, -2.89], "Hf": [0.05, -0.05], "Se1": [0.15, -0.15], "Se2": [0.06, -0.06], "Se3": [0.05, -0.05], "Se4": [0.07, -0.07]}, "with_spin_orbit": {"sizes_of_spin_moments_μB": {"Cr": 2.89}}, "without_it_on_the_same_k_points": {"sizes_of_spin_moments_μB": {"Cr": 2.89}}, "list_of_orders": [{"order": "the ground state's order (spins opposed in none of the Cr–Cr pairs at 3.55 Å, none at 3.91 Å and half at 6.46 Å)", "energy_meV_per_magnetic_atom": -3.8}, {"order": "spins opposed in none of the Cr–Cr pairs at 3.55 Å, 2/3 at 3.91 Å and 2/3 at 6.46 Å", "energy_meV_per_magnetic_atom": -0.7}, {"order": "parallel spins", "energy_meV_per_magnetic_atom": 0}, {"order": "spins opposed in none of the Cr–Cr pairs at 3.55 Å, 2/3 at 3.91 Å and half at 6.46 Å", "energy_meV_per_magnetic_atom": 0.6}]}, "ground_state": {"method": "r²SCAN", "program": "dft", "energy_above_hull_meV_per_atom": 8}, "notes_on_the_results": {"notes": ["By their coarse meshes of k-points, the list's energies can be several meV off.", "Spins are parallel out to 3.91 Å, and opposed in half of the Cr–Cr pairs at 6.46 Å and in half at 7.46 Å. The spins form alternating (001) layers, 6.1 Å apart.", "This is the lowest state found from ten collinear starts. The list's distances and energies, per Cr, are from rougher runs with fewer k-points, on the structure relaxed from parallel spins. With the full k-points, and relaxed only where that promised a gain, this state lies 4.0 meV per Cr below parallel spins. Relaxing this order promised next to no gain, so its structure is the one to which the parallel start relaxed. The list leaves out further states, from +19.4 up.", "The ground state's band edges weren't searched for again with spin–orbit coupling, so its gap with that may be too wide.", "Without a U, the gap in r²SCAN of a compound with moments on an open d shell can be several times too narrow."]}}